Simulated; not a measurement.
{"formula": "BaLaSn2", "space_group": "Cmcm", "property": "magnetic ground state among collinear orders", "method": {"name": "r²SCAN", "program": "dft", "known_error": "On metals with no moment on V to Ni or in an f shell in our tests, it told rightly whether a magnet has a net moment or is an antiferromagnet in 4 of 7, gave moments to 7 of 18 that have no magnetic order, and made weak magnets' moments several times too large. Its competing phases and elements may have used any of our builds. Put on one zero, their energies agreed within 0.13 meV per atom in nine of ten, but about one magnetic run in fifty ended in another state."}, "notes": ["The moments are spins alone, and a site's is that within a sphere whose radius is about 0.4 of its atom's shortest bond.", "The values leave out spin–orbit coupling."], "caution": "Some of these results are doubtful; see the notes after them.", "values": {"magnetic_order": "antiferromagnetic", "kind_of_order_is_decided_in_this_method": true, "net_moment_μB_per_formula_unit": 0.0, "site_moments_μB": {"La": [0.07, -0.07]}, "list_of_orders": [{"order": "the ground state's order", "energy_meV_per_magnetic_atom": -13.7}, {"order": "parallel spins", "energy_meV_per_magnetic_atom": 0}, {"order": "no moments", "energy_meV_per_magnetic_atom": 20}]}, "structure": {"cell": {"a": 4.938, "b": 15.973, "c": 7.344}, "sites": [["Ba", "4c", 0, 0.2255, 0.25], ["La", "4c", 0, 0.9593, 0.25], ["Sn", "8f", 0, 0.4102, 0.5499]], "relaxed_in": "r²SCAN", "starting_structure": "a guess, made by putting other elements into another crystal's structure, and relaxing or resizing it with learned potentials"}, "ground_state": {"method": "r²SCAN", "program": "dft", "energy_above_hull_meV_per_atom": 33}, "notes_on_the_results": {"notes": ["By their coarse meshes of k-points, the list's energies can be several meV off.", "Spins are parallel out to 3.90 Å, and opposed in all of the La–La pairs at 4.94 Å and in all at 6.29 Å. The spins form alternating (110) layers, 4.7 Å apart. Only some starts reach its moments, and DFT often gives such a metal moments that the real one lacks, so this one's may not be real.", "This is the lowest state found from seven collinear starts. The list's distances and energies, per La, are from rougher runs with fewer k-points, on the structure relaxed from parallel spins. With the two compared states relaxed and with the full k-points, this state lies 11.5 meV per La below parallel spins. Most of the moment lies outside the spheres of the atoms that count as magnetic, so these energies aren't couplings between those atoms' spins."]}}